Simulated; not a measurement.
{"property": "how strain changes a point defect's energies", "host": "crystalline InGaZnO4 with Ga and Zn ordered", "formula": "InGaZnO4", "defect": "Ga on a site of Zn", "symbol": "Ga_Zn", "method": "Plane-wave PAW DFT, in a supercell of 168 sites with one k-point away from Γ, Gaussian smearing of 0.01 eV and no symmetry, at 0 K and without vibrations, dispersion or spin–orbit coupling. Each charge starts from its own lowest site, structure and spin, which a search of many sites, rebonded shapes and random moves had found in r²SCAN and HSE06, without strain and with an older build. HSE06 relaxed the atoms to 0.005 eV/Å without strain, and to 0.01 at each strain of the series. DD-r²SCAN and r²SCAN each moved the atoms again, without strain. Each method has its own lattice and elastic constants, and its cutoff's middle is 510 eV in HSE06, 570 eV in DD-r²SCAN and 570 eV in r²SCAN. DD-r²SCAN is a dielectric-dependent global hybrid on r²SCAN, whose 24.7% of exact exchange is the inverse of r²SCAN's optical permittivity. Each relaxed cell was searched for lower electronic states. A strained one starts from the unstrained structure and magnetic order, so another form may come lower under strain. Dipoles come from the stress less the perfect supercell's, averaged over the defect's own symmetry. Charged formation energies have Kumagai and Oba's correction, with r²SCAN's static permittivity and its slope in the strain. Their dipoles take the band edge's own slope, in place of the program's estimated offset.", "known_error": "Against measurements, and as a share of their mean size, HSE06 missed the volumes of 12 dopants in Si, Ge, GaAs and diamond by 20% on average, the pressure shifts of 16 levels in Si, Ge, GaAs and InP by 19%, and the traceless dipoles of 6 defects in Si and diamond by 26%, with every clear sign right. Most of those levels' shifts are largely the band's own. No other host was checked, and so no oxide or nitride.", "definitions": "Strain and stress are positive in tension. The conventional cell's a lies along x and its b in the plane of x and y, and tensors are listed as xx, yy, zz, yz, xz and xy. The elastic dipole is minus the formation energy's slope in the strain, with the atoms' chemical potentials fixed. The relaxation volume is that energy's slope in the pressure, where 1 Å³ is 6.24 meV/GPa. It's the crystal's change of volume at a fixed number of sites. An atom's listed neighbours are only its nearest, and may leave out bonds that are over about a tenth longer. A charged defect's values depend on where its electrons go, and have the Fermi level tied to the valence band's top unless they name the conduction band. Where a strain splits either edge, dipoles and slopes take its mean, while the series takes the highest valence state and the lowest conduction one. Under biaxial strain the crystal is a film on the named plane with a free face, and under uniaxial stress a bar along the named direction with free sides, both by linear elasticity. The values hold only for the printed form and its copies under the host's symmetry. Any form on an unlike site or along an unlike bond wasn't strained, though it can lie close in energy and have slopes of the other sign.", "notes": [], "host_crystal": {"space_group": "P2/m", "a_b_c_Å": {"HSE06": [5.751, 3.292, 8.862], "DD-r²SCAN": [5.718, 3.272, 8.774], "r²SCAN": [5.758, 3.296, 8.828]}, "β_in_HSE06_degrees": 103.1, "volume_per_atom_Å3": {"HSE06": 11.67, "DD-r²SCAN": 11.42, "r²SCAN": 11.65}, "bulk_modulus_GPa": {"HSE06": 171, "DD-r²SCAN": 189, "r²SCAN": 176}, "elastic_constants_in_HSE06_GPa": {"C11": 278, "C12": 146, "C13": 133, "C15": 8, "C22": 283, "C23": 132, "C25": -10, "C33": 206, "C35": 2, "C44": 73, "C46": -11, "C55": 71, "C66": 66}, "band_gap_eV": {"HSE06": 3.03, "DD-r²SCAN": 4.2, "r²SCAN": 1.79}, "gap_under_pressure_meV_per_GPa": {"HSE06": 23.1, "DD-r²SCAN": 23.0, "r²SCAN": 19.7}, "dipole_to_add_per_unit_charge_for_the_conduction_band_in_HSE06_eV": [6.1, 8.3, 1.0, 0.0, 0.0, 0.0]}, "states": [{"charge": 1, "net_spin_μB": 0, "structure_in_HSE06": {"point_group_within_0.1_Å": "m", "in_words": "One Ga has 4 O at 1.86 to 1.90 Å, and lies on a site of Zn, which in the perfect crystal has 5 neighbours at a mean 2.06 Å.", "nearest_atoms_Å": ["Ga 0.00 0.00 0.00", "O -0.95 -1.57 0.29", "O -0.95 1.57 0.29", "O 1.88 0.00 0.27", "O 0.05 0.00 -1.90"]}, "Bader_charges_and_volumes_in_HSE06": "Ga +1.99 e and 8.1 Å³; the perfect host's Ga +1.99 e and 8.0 Å³; the perfect host's In +1.98 e and 11.6 Å³; the perfect host's O -1.33 e and 13.1 Å³; the perfect host's Zn +1.35 e and 9.8 Å³", "elastic_dipole_eV": {"HSE06": [-2.3, -3.3, 3.1, 0.0, 0.7, 0.0], "DD-r²SCAN": [-2.4, -3.4, 3.4, 0.0, 0.7, 0.0], "r²SCAN": [-1.5, -2.4, 3.7, 0.0, 0.4, 0.0]}, "relaxation_volume_Å3": {"HSE06": 0.3, "DD-r²SCAN": 0.2, "r²SCAN": 0.6}, "relaxation_volume_with_the_Fermi_level_at_the_conduction_band_Å3": {"HSE06": 4.0, "DD-r²SCAN": 3.9, "r²SCAN": 3.8}, "slopes_of_the_formation_energy": {"meV_per_%_of_biaxial_strain": {"(0 0 1)": {"HSE06": 96, "DD-r²SCAN": 100, "r²SCAN": 84}}, "meV_per_%_of_strain_under_uniaxial_stress": {"[1 0 0]": {"HSE06": 28, "DD-r²SCAN": 27, "r²SCAN": 23}}}}], "agreement_of_the_methods": "Each of the defect's volumes and slopes has 3 methods. Of the 3 that aren't close to zero, they agree on every sign, and their range is a median 16% of the largest size.", "series_in_HSE06": {"hydrostatic_pressure": {"volume_change_%": [-1.5, 0.0, 1.5], "pressure_GPa": [2.68, 0.0, -2.45], "band_gap_eV": [3.092, 3.032, 2.974], "charge_+1": {"change_in_formation_energy_meV": [5, 0, -5], "the_same_at_the_conduction_band_meV": [64, 0, -63], "mean_distance_from_Ga_to_its_4_nearest_O_Å": [1.873, 1.878, 1.882]}}, "biaxial_strain_on_(0 0 1)": {"strain_%": [-2.0, -1.0, 0.0, 1.0, 2.0], "stress_GPa": [-5.47, -2.64, 0.0, 2.47, 4.77], "volume_change_per_unit_strain": 0.71, "band_gap_eV": [3.303, 3.166, 3.032, 2.904, 2.783], "rise_of_the_valence_top_beyond_its_mean_slope_meV": [0, 0, 0, -1, -5], "charge_+1": {"change_in_formation_energy_meV": [-209, -101, 0, 88, 161], "the_same_at_the_conduction_band_meV": [61, 32, 0, -41, -88], "mean_distance_from_Ga_to_its_4_nearest_O_Å": [1.854, 1.865, 1.878, 1.891, 1.903]}}, "uniaxial_stress_along_[1 0 0]": {"strain_%": [-1.0, 0.0, 1.0], "stress_GPa": [-1.73, 0.0, 1.7], "volume_change_per_unit_strain": 0.24, "band_gap_eV": [3.063, 3.032, 3.002], "charge_+1": {"change_in_formation_energy_meV": [-28, 0, 27], "the_same_at_the_conduction_band_meV": [2, 0, -4], "mean_distance_from_Ga_to_its_4_nearest_O_Å": [1.873, 1.878, 1.883]}}}, "run_times": ["HSE06 relaxation and search for lower states of the perfect supercell, in the DFT code (168 atoms): 39 s on one H100.", "HSE06 relaxation and search for lower states, in the DFT code (168 atoms): 32 s on one H200.", "HSE06 relaxations and searches for lower states under strain of the perfect supercell, in the DFT code, 3 runs (168 atoms): 62 to 110 s each on one H200.", "HSE06 relaxations and searches for lower states under strain, in the DFT code (168 atoms): 192 s on one H200.", "DD-r²SCAN relaxation and search for lower states of the perfect supercell, in the DFT code (168 atoms): 48 s on one H200.", "DD-r²SCAN relaxation and search for lower states, in the DFT code (168 atoms): 40 s on one H200.", "r²SCAN relaxation and search for lower states of the perfect supercell, in the DFT code (168 atoms): 88 s on 16 vCPUs (AMD EPYC).", "r²SCAN relaxation and search for lower states, in the DFT code (168 atoms): 71 s on 16 vCPUs (AMD EPYC)."]}